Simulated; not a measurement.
{"material": "Pna2₁ MgSiN₂(100) on P4₂/mnm SnO₂(100)", "family": "junctions of semiconductors and insulators", "design": {"substrate": "SnO2", "film": "MgSiN2", "fit": 1}, "method": "One abrupt interface between two stoichiometric slabs in vacuum, at 0 K, with the film strained to the substrate. Indices are on the axes of each space group's standard setting. Each crystal was relaxed beforehand in r²SCAN+rVV10 in VASP. The learned potential PET-MAD ranked its faces and endings, and with D3 chose the arrangement, and but for magnetic metals and some other magnets set the film's thinning and inner displacements and each slab's far face, which DFT holds as they are. r²SCAN+rVV10 in our DFT code (PAW, 480 eV, dipole correction) relaxed up to 6 Å on each side of the interface, and the same atoms of each slab alone, for up to three pairs of endings. The values are those of the pair with the highest work of separation less the cost of its two cuts, which is the potential's less what the bare slabs gain in DFT. Band edges are those of the unstrained bulk crystals in HSE06, plus any spin–orbit shift from r²SCAN in VASP, lined up by the atoms' potentials in each slab's middle, and followed to the interface along any field there.", "check_against_measurements": {"summary": "The valence offsets were compared with published measurements on 103 pairs, whatever face was measured, and the conduction offsets on 40, many of them derived from measured gaps. They were 0.91 and 0.93 eV off (root mean square). Half of the valence offsets were within 0.38 eV, but 19 missed by over 1 eV, and the worst by 3.9 eV. Sorted afterwards, those with a face that is said to be made neutral by a partly filled plane, or with a warning of a field, did no better than predicting no change, and those with a gap of over 6 eV were about 1.2 eV off. The work and the dipole are unchecked. About a fifth of the library was added after this comparison: most of its magnets, ordered alloys and semimetals, every crystal of over 24 atoms, and those with Pr, Nd or a noble gas.", "properties": {"valence offset": {"bar": "missed, with a mean error in a change of 0.92 eV, against a bar of 0.35 and 1.76 for predicting no change", "least_change_taken_as_resolved": "0.95 eV"}, "conduction offset": {"bar": "missed, with a mean error in a change of 0.70 eV, against a bar of 0.35 and 1.42 for predicting no change", "least_change_taken_as_resolved": "0.95 eV"}}}, "warnings": ["Nothing tests how far the two crystals would react in time, or whether this interface could be grown. Other faces, endings or oxygen contents can give very different values."], "substrate": {"formula": "SnO2", "space_group": "P4_2/mnm", "lattice_lengths_A": [4.752, 4.752, 3.205], "face": "(100)", "cells_in_the_ending": 1, "outer_planes_before_relaxing": "O, Sn at 0.9 Å, O at 1.8 Å, O at 2.4 Å", "on_the_relaxed_bare_face": "each element's outermost atom lies at a depth of 0.0 Å for O and 1.0 Å for Sn", "hse06_gap_eV": 2.85, "r2scan_rvv10_gap_without_spin_orbit_coupling_eV": 1.75, "spin_orbit_coupling_included": true, "bare_ionisation_energy_eV": 9.29, "bare_electron_affinity_eV": 6.43}, "film": {"formula": "MgSiN2", "space_group": "Pna2_1", "lattice_lengths_A": [5.261, 6.445, 4.974], "face": "(100)", "cells_in_the_ending": 1, "outer_planes_before_relaxing": "MgSiN, N at 0.3 Å, MgSiN at 0.9 Å, N at 1.1 Å", "on_the_relaxed_bare_face": "each element's outermost atom lies at a depth of 0.0 Å for N, 0.0 Å for Mg and 0.6 Å for Si", "note": "The lattice lengths are the unstrained crystal's, and the bare levels the strained film's.", "hse06_gap_eV": 5.59, "r2scan_rvv10_gap_without_spin_orbit_coupling_eV": 4.77, "spin_orbit_coupling_included": false, "bare_ionisation_energy_eV": 6.24, "bare_electron_affinity_eV": 0.66}, "fit": "1 cell of MgSiN₂(100) on 2 of SnO₂(100), with [001] along [010], in 30.5 Å² and 104 atoms; the film is strained by −0.5% and −4.5% in the plane and +1.5% along its normal", "values": {"valence_offset_eV": 1.2, "conduction_offset_eV": 3.93, "work_of_separation_J_per_m2": 2.63, "shortest_distance_across_A": 1.68, "interface_dipole_eV": -1.84, "alignment": "staggered (type II), with the lower conduction edge in SnO₂ and the higher valence edge in MgSiN₂"}, "standard_errors": {}, "definitions": {"valence_offset_eV": "The film's valence edge less the substrate's.", "conduction_offset_eV": "The film's conduction edge less the substrate's.", "work_of_separation_J_per_m2": "The energy to part the interface into two relaxed slabs, with the film still strained.", "shortest_distance_across_A": "The shortest distance between an atom of the substrate and one of the film.", "interface_dipole_eV": "How far joining raises the film's levels against the substrate's, from where a common vacuum level puts them."}, "search": ["the learned potential PET-MAD, with D3's dispersion, relaxed 32 placings, and has a work of separation of 2.61 J/m² for this one", "SnO₂ ends, before relaxing and in one cell of its face, in O, Sn at 0.9 Å, O at 1.8 Å, O at 2.4 Å", "MgSiN₂ ends, before relaxing and in one cell of its face, in MgSiN, N at 0.3 Å, MgSiN at 0.9 Å, N at 1.1 Å"], "other_endings": [], "bonding": "shortest distance across 1.68 Å (Si–O, the film's atom first); contacts within 1.17 times their covalent radii and 0.7 Å of both atoms' shortest: Si–O 3.3 per nm² at 1.68 Å, Mg–O 3.3 per nm² at 2.04 Å, N–Sn 6.6 per nm² at 2.18–2.28 Å", "structure": {"cell_A": [[0.0, 4.752, 0.0], [-6.41, 0.0, 0.0], [0.0, 0.0, 50.4]], "symbols": "O Sn O O Sn O O Sn O O Sn O O Sn O O Sn O O Sn O O Sn O O Sn O O Sn O O Sn O O Sn O O Sn O O Sn O O Sn O O Sn O N Mg Si N N Si Mg N N Mg Si N N Si Mg N N Mg Si N N Si Mg N N Mg Si N N Si Mg N N Mg Si N N Si Mg N N Mg Si N N Si Mg N N Mg Si N N Si Mg N", "substrate_atoms": 48, "positions_from_the_learned_potential_A": [[-3.21, 1.73, 6.74], [-1.6, 2.32, 7.77], [-3.2, 3.43, 8.63], [-1.6, 0.97, 9.29], [-3.21, 0.01, 10.17], [-1.6, 3.82, 11.08], [-3.2, 1.45, 11.63], [-1.6, 2.38, 12.55], [-3.2, 3.3, 13.47], [-1.6, 0.92, 14.0], [-3.2, 0.0, 14.92], [-1.6, 3.83, 15.85], [-3.2, 1.45, 16.37], [-1.6, 2.38, 17.3], [-3.2, 3.3, 18.22], [-1.6, 0.92, 18.75], [-3.2, 0.0, 19.67], [-1.6, 3.8, 20.55], [-3.21, 1.41, 21.19], [-1.61, 2.36, 22.02], [-3.15, 3.39, 22.85], [-1.57, 0.95, 23.73], [-3.22, 4.68, 24.45], [-1.95, 3.36, 25.35], [-0.0, 1.73, 6.74], [-4.81, 2.32, 7.77], [-6.41, 3.43, 8.63], [-4.81, 0.97, 9.29], [-0.0, 0.01, 10.17], [-4.81, 3.82, 11.08], [-6.41, 1.45, 11.63], [-4.81, 2.38, 12.55], [0.0, 3.3, 13.47], [-4.81, 0.92, 14.0], [0.0, 0.0, 14.92], [-4.81, 3.83, 15.85], [0.0, 1.45, 16.37], [-4.81, 2.38, 17.3], [0.0, 3.3, 18.22], [-4.81, 0.92, 18.75], [0.0, 0.0, 19.67], [-4.81, 3.82, 20.58], [-6.4, 1.4, 21.22], [-4.8, 2.44, 22.08], [-0.08, 3.36, 22.91], [-4.73, 1.02, 23.56], [-6.29, 0.05, 24.39], [-4.87, 3.47, 24.88], [-1.25, 2.97, 43.66], [-1.12, 0.26, 43.65], [-4.27, 0.08, 43.07], [-4.15, 3.23, 43.35], [-2.86, 0.88, 42.81], [-2.62, 2.61, 42.78], [-5.98, 2.67, 42.69], [-5.75, 0.62, 42.49], [-2.55, 2.97, 41.0], [-2.7, 0.31, 40.81], [-5.94, 0.19, 40.76], [-6.1, 3.25, 40.69], [-0.93, 0.89, 40.12], [-1.14, 2.6, 40.04], [-4.3, 2.68, 39.96], [-4.52, 0.61, 39.83], [-1.31, 2.99, 38.33], [-1.1, 0.3, 38.2], [-4.33, 0.21, 38.12], [-4.15, 3.26, 38.01], [-2.9, 0.88, 37.47], [-2.71, 2.59, 37.37], [-5.95, 2.68, 37.28], [-5.73, 0.61, 37.15], [-2.53, 2.99, 35.67], [-2.74, 0.3, 35.53], [-5.92, 0.21, 35.45], [-6.11, 3.26, 35.34], [-0.94, 0.88, 34.8], [-1.13, 2.58, 34.69], [-4.3, 2.68, 34.62], [-4.51, 0.62, 34.48], [-1.31, 2.99, 32.99], [-1.1, 0.3, 32.86], [-4.33, 0.21, 32.78], [-4.15, 3.26, 32.67], [-2.9, 0.88, 32.13], [-2.71, 2.59, 32.03], [-5.95, 2.68, 31.94], [-5.73, 0.61, 31.81], [-2.53, 2.99, 30.35], [-2.78, 0.3, 30.19], [-5.93, 0.21, 30.09], [-6.09, 3.26, 30.03], [-0.98, 0.86, 29.48], [-1.12, 2.57, 29.39], [-4.3, 2.71, 29.28], [-4.54, 0.66, 29.08], [-1.29, 2.94, 27.73], [-1.23, 0.3, 27.48], [-4.44, 0.26, 27.34], [-4.07, 3.33, 27.39], [-3.04, 0.97, 26.49], [-2.65, 2.66, 26.7], [-5.85, 2.72, 26.5], [-5.93, 0.64, 26.46]], "relaxed_positions_A": [[-3.21, 1.73, 6.74], [-1.6, 2.32, 7.77], [-3.2, 3.43, 8.63], [-1.6, 0.97, 9.29], [-3.21, 0.01, 10.17], [-1.6, 3.82, 11.08], [-3.2, 1.45, 11.63], [-1.6, 2.38, 12.55], [-3.2, 3.3, 13.47], [-1.6, 0.92, 14.0], [-3.2, 0.0, 14.92], [-1.6, 3.83, 15.85], [-3.2, 1.45, 16.37], [-1.6, 2.38, 17.3], [-3.2, 3.3, 18.22], [-1.6, 0.92, 18.75], [-3.2, 0.0, 19.67], [-1.6, 3.79, 20.54], [-3.22, 1.41, 21.17], [-1.61, 2.35, 22.02], [-3.16, 3.4, 22.82], [-1.57, 0.95, 23.69], [-3.22, 4.68, 24.44], [-1.94, 3.36, 25.32], [-0.0, 1.73, 6.74], [-4.81, 2.32, 7.77], [-6.41, 3.43, 8.63], [-4.81, 0.97, 9.29], [-0.0, 0.01, 10.17], [-4.81, 3.82, 11.08], [-6.41, 1.45, 11.63], [-4.81, 2.38, 12.55], [0.0, 3.3, 13.47], [-4.81, 0.92, 14.0], [0.0, 0.0, 14.92], [-4.81, 3.83, 15.85], [0.0, 1.45, 16.37], [-4.81, 2.38, 17.3], [0.0, 3.3, 18.22], [-4.81, 0.92, 18.75], [0.0, 0.0, 19.67], [-4.81, 3.81, 20.57], [-6.4, 1.4, 21.2], [-4.81, 2.44, 22.08], [-0.08, 3.37, 22.88], [-4.74, 1.01, 23.54], [-6.31, 0.03, 24.39], [-4.87, 3.46, 24.85], [-1.23, 2.98, 43.66], [-1.09, 0.27, 43.65], [-4.25, 0.09, 43.06], [-4.12, 3.24, 43.35], [-2.84, 0.9, 42.8], [-2.6, 2.63, 42.78], [-5.95, 2.68, 42.69], [-5.73, 0.63, 42.49], [-2.52, 2.99, 40.99], [-2.68, 0.32, 40.81], [-5.91, 0.2, 40.75], [-6.08, 3.26, 40.68], [-0.91, 0.9, 40.12], [-1.11, 2.61, 40.04], [-4.28, 2.69, 39.96], [-4.49, 0.62, 39.82], [-1.28, 3.0, 38.33], [-1.07, 0.31, 38.19], [-4.31, 0.22, 38.12], [-4.12, 3.27, 38.01], [-2.88, 0.9, 37.47], [-2.69, 2.6, 37.36], [-5.92, 2.69, 37.28], [-5.71, 0.62, 37.15], [-2.5, 3.0, 35.66], [-2.72, 0.31, 35.53], [-5.89, 0.22, 35.44], [-6.08, 3.27, 35.34], [-0.92, 0.89, 34.8], [-1.1, 2.59, 34.69], [-4.27, 2.69, 34.61], [-4.49, 0.63, 34.48], [-1.28, 3.0, 32.99], [-1.07, 0.31, 32.85], [-4.31, 0.22, 32.78], [-4.12, 3.27, 32.67], [-2.88, 0.9, 32.13], [-2.69, 2.6, 32.02], [-5.92, 2.69, 31.94], [-5.71, 0.62, 31.8], [-2.5, 3.0, 30.33], [-2.75, 0.31, 30.19], [-5.9, 0.22, 30.09], [-6.06, 3.26, 30.01], [-0.95, 0.87, 29.46], [-1.09, 2.58, 29.38], [-4.27, 2.72, 29.26], [-4.51, 0.67, 29.06], [-1.27, 2.94, 27.71], [-1.21, 0.31, 27.48], [-4.41, 0.26, 27.33], [-4.05, 3.33, 27.36], [-3.02, 0.97, 26.46], [-2.63, 2.66, 26.69], [-5.84, 2.71, 26.48], [-5.91, 0.63, 26.44]], "largest_force_eV_per_A": 0.047}, "run_times": ["structure search with the learned potential PET-MAD and D3 (104 atoms): 359 s on 16 vCPUs (AMD EPYC).", "r²SCAN+rVV10 potentials and edges of a bulk crystal in our DFT code, 2 runs (6 to 16 atoms): 6 s each on 16 vCPUs (AMD EPYC, Intel Xeon).", "HSE06 band edges of a bulk crystal in our DFT code, 2 runs (6 to 16 atoms): 5 to 16 s each on 16 vCPUs (AMD EPYC).", "r²SCAN+rVV10 relaxation of a slab in our DFT code, 3 runs (48 to 104 atoms): 39 to 443 s each on 16 vCPUs (AMD EPYC, Intel Xeon).", "r²SCAN+rVV10 single point of a slab in our DFT code, 3 runs (48 to 104 atoms): 24 to 106 s each on 16 vCPUs (AMD EPYC, Intel Xeon)."]}